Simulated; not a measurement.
{"material": "C2/c Li₃TaO₄(001) on P4/nmm SmSF(001)", "family": "junctions of semiconductors and insulators", "design": {"substrate": "SmSF", "film": "Li3TaO4", "fit": 1}, "method": "One abrupt interface between two stoichiometric slabs in vacuum, at 0 K, with the film strained to the substrate. Indices are on the axes of each space group's standard setting. Each crystal was relaxed beforehand in r²SCAN+rVV10 in VASP. The learned potential PET-MAD ranked its faces and endings, and with D3 chose the arrangement, and but for magnetic metals and some other magnets set the film's thinning and inner displacements and each slab's far face, which DFT holds as they are. r²SCAN+rVV10 in our DFT code (PAW, 480 eV, dipole correction) relaxed up to 6 Å on each side of the interface, and the same atoms of each slab alone, for up to three pairs of endings. The values are those of the pair with the highest work of separation less the cost of its two cuts, which is the potential's less what the bare slabs gain in DFT. Band edges are those of the unstrained bulk crystals in HSE06, plus any spin–orbit shift from r²SCAN in VASP, lined up by the atoms' potentials in each slab's middle, and followed to the interface along any field there.", "check_against_measurements": {"summary": "The valence offsets were compared with published measurements on 103 pairs, whatever face was measured, and the conduction offsets on 40, many of them derived from measured gaps. They were 0.91 and 0.93 eV off (root mean square). Half of the valence offsets were within 0.38 eV, but 19 missed by over 1 eV, and the worst by 3.9 eV. Sorted afterwards, those with a face that is said to be made neutral by a partly filled plane, or with a warning of a field, did no better than predicting no change, and those with a gap of over 6 eV were about 1.2 eV off. The work and the dipole are unchecked. About a fifth of the library was added after this comparison: most of its magnets, ordered alloys and semimetals, every crystal of over 24 atoms, and those with Pr, Nd or a noble gas.", "properties": {"valence offset": {"bar": "missed, with a mean error in a change of 0.92 eV, against a bar of 0.35 and 1.76 for predicting no change", "least_change_taken_as_resolved": "0.95 eV"}, "conduction offset": {"bar": "missed, with a mean error in a change of 0.70 eV, against a bar of 0.35 and 1.42 for predicting no change", "least_change_taken_as_resolved": "0.95 eV"}}}, "known_limit": "Where our DFT code holds a lanthanide's 4f shell in the core, it uses pslibrary's PAW files with an added f projector. That projector was set by agreement with VASP, so a repeat in VASP isn't wholly independent.", "warnings": ["The 4f electrons of Sm are held in the core, as for a trivalent atom, by pslibrary's PAW files with an added f projector that was set by agreement with VASP.", "Only those faces of Li₃TaO₄ that have small cells were tried, so it may have one of lower energy.", "Nothing tests how far the two crystals would react in time, or whether this interface could be grown. Other faces, endings or oxygen contents can give very different values."], "caution": "Some of these results are doubtful; see the notes after them.", "substrate": {"formula": "SmSF", "space_group": "P4/nmm", "lattice_lengths_A": [3.866, 3.866, 6.854], "face": "(001)", "cells_in_the_ending": 1, "outer_planes_before_relaxing": "S, Sm at 0.9 Å, F₂ at 2.4 Å", "on_the_relaxed_bare_face": "each element's outermost atom lies at a depth of 0.0 Å for S, 0.9 Å for Sm and 2.5 Å for F", "hse06_gap_eV": 2.04, "r2scan_rvv10_gap_without_spin_orbit_coupling_eV": 1.6, "spin_orbit_coupling_included": true, "bare_ionisation_energy_eV": 7.13, "bare_electron_affinity_eV": 5.09}, "film": {"formula": "Li3TaO4", "space_group": "C2/c", "lattice_lengths_A": [8.431, 8.459, 9.246], "face": "(001)", "cells_in_the_ending": 1, "outer_planes_before_relaxing": "Li₃TaO₄, Li₃TaO₄ at 2.2 Å", "on_the_relaxed_bare_face": "each element's outermost atom lies at a depth of 0.0 Å for O, 0.1 Å for Li and 0.4 Å for Ta", "note": "The lattice lengths are the unstrained crystal's, and the bare levels the strained film's.", "hse06_gap_eV": 6.16, "r2scan_rvv10_gap_without_spin_orbit_coupling_eV": 5.12, "spin_orbit_coupling_included": true, "bare_ionisation_energy_eV": 7.58, "bare_electron_affinity_eV": 1.42}, "fit": "2 cells of Li₃TaO₄(001) on 5 of SmSF(001), with [010] along [120], in 74.7 Å² and 250 atoms; the film is strained by +2.5% and +2.2% in the plane and −1.7% along its normal", "values": {"valence_offset_eV": -1.65, "conduction_offset_eV": 2.47, "work_of_separation_J_per_m2": 0.81, "shortest_distance_across_A": 2.22, "interface_dipole_eV": -1.2, "alignment": "straddling (type I), with the lower conduction edge in SmSF and the higher valence edge in SmSF"}, "standard_errors": {"valence_offset_eV": 0.01, "conduction_offset_eV": 0.01, "interface_dipole_eV": 0.01}, "definitions": {"valence_offset_eV": "The film's valence edge less the substrate's.", "conduction_offset_eV": "The film's conduction edge less the substrate's.", "work_of_separation_J_per_m2": "The energy to part the interface into two relaxed slabs, with the film still strained.", "shortest_distance_across_A": "The shortest distance between an atom of the substrate and one of the film.", "interface_dipole_eV": "How far joining raises the film's levels against the substrate's, from where a common vacuum level puts them.", "standard_errors": "Rough allowances for tied endings, a field in a slab, charge in r²SCAN's bands or a semimetal's gap on the k-mesh. They aren't statistical, and leave out the method's own error."}, "search": ["the learned potential PET-MAD, with D3's dispersion, relaxed 32 placings of 2 pairs of endings, and has a work of separation of 0.96 J/m² for this one", "SmSF ends, before relaxing and in one cell of its face, in S, Sm at 0.9 Å, F₂ at 2.4 Å", "Li₃TaO₄ ends, before relaxing and in one cell of its face, in Li₃TaO₄, Li₃TaO₄ at 2.2 Å", "the potential has no spin, and was given Y in place of Sm"], "other_endings": ["in the same DFT with Li₃TaO₄ ending in Li₃TaO₄, Li₃TaO₄ at 2.1 Å, which ranks 0.01 J/m² behind: valence offset −1.66 eV, conduction offset +2.46 eV, dipole −1.17 eV and work of separation 0.81 J/m², with a bare ionisation energy of 7.62 eV for Li₃TaO₄ and O–Sm nearest across (its joined cell's furthest atom, of O, moved 1.58 Å; less sure, for a rearranged joined cell and the start of a reaction or of mixing)", "another pair of endings ties with the first, in this ranking or in the potential's alone, so its values could have come first"], "bonding": "shortest distance across 2.22 Å (O–Sm, the film's atom first); contacts within 1.17 times their covalent radii and 0.7 Å of both atoms' shortest: O–Sm 2.7 per nm² at 2.22–2.30 Å, Li–S 2.7 per nm² at 2.39–2.65 Å, Ta–S 2.7 per nm² at 2.85–2.98 Å", "structure": {"cell_A": [[3.866, 7.732, 0.0], [-7.732, 3.866, 0.0], [0.0, 0.0, 53.76]], "symbols": "S Sm F F Sm S S Sm F F Sm S S Sm F F Sm S S Sm F F Sm S S Sm F F Sm S S Sm F F Sm S S Sm F F Sm S S Sm F F Sm S S Sm F F Sm S S Sm F F Sm S S Sm F F Sm S S Sm F F Sm S S Sm F F Sm S S Sm F F Sm S S Sm F F Sm S Li O O Li Ta O Li O O Li O Ta Li O O Li Li O O Li Ta O Li O O Li O Ta Li O O Li Li O O Li Ta O Li O O Li O Ta Li O O Li Li O O Li Ta O Li O O Li O Ta Li O O Li Li O O Li Ta O Li O O Li O Ta Li O O Li Li O O Li Ta O Li O O Li O Ta Li O O Li Li O O Li Ta O Li O O Li O Ta Li O O Li Li O O Li Ta O Li O O Li O Ta Li O O Li Li O O Li Ta O Li O O Li O Ta Li O O Li Li O O Li Ta O Li O O Li O Ta Li O O Li", "substrate_atoms": 90, "positions_from_the_learned_potential_A": [[-1.93, 3.87, 7.12], [-3.86, 5.8, 8.05], [-3.86, 3.87, 9.55], [-1.93, 5.8, 9.55], [-1.94, 3.87, 11.07], [-3.87, 5.8, 11.88], [-1.93, 3.87, 13.9], [-3.87, 5.8, 14.76], [-3.87, 3.87, 16.32], [-1.93, 5.8, 16.32], [-1.93, 3.87, 17.87], [-3.87, 5.8, 18.73], [-1.93, 3.87, 20.75], [-3.89, 5.82, 21.54], [-3.87, 3.89, 23.09], [-1.98, 5.8, 23.07], [-1.92, 3.83, 24.45], [-3.88, 5.84, 25.52], [-1.93, 7.73, 7.12], [-3.86, 9.66, 8.05], [-3.86, 7.73, 9.55], [-1.93, 9.67, 9.55], [-1.94, 7.73, 11.07], [-3.87, 9.67, 11.88], [-1.93, 7.73, 13.9], [-3.87, 9.67, 14.76], [-3.87, 7.73, 16.32], [-1.93, 9.67, 16.32], [-1.93, 7.73, 17.87], [-3.87, 9.67, 18.73], [-1.93, 7.73, 20.75], [-3.9, 9.66, 21.58], [-3.83, 7.76, 23.09], [-1.89, 9.68, 23.05], [-1.95, 7.75, 24.46], [-3.66, 9.7, 25.53], [-5.79, 3.87, 7.12], [0.01, 1.93, 8.05], [-7.72, 3.87, 9.55], [-5.8, 5.8, 9.55], [-5.8, 3.87, 11.07], [0.0, 1.93, 11.88], [-5.8, 3.87, 13.9], [0.0, 1.93, 14.76], [0.0, 0.0, 16.32], [-5.8, 5.8, 16.32], [-5.8, 3.87, 17.87], [0.0, 1.93, 18.73], [-5.8, 3.87, 20.75], [0.01, 1.93, 21.56], [-3.84, 11.58, 23.07], [-5.78, 5.79, 23.06], [-5.81, 3.89, 24.5], [-0.01, 1.92, 25.37], [-5.79, 7.73, 7.12], [0.01, 5.8, 8.05], [0.01, 3.87, 9.55], [1.94, 5.8, 9.55], [1.93, 3.87, 11.07], [0.0, 5.8, 11.88], [-5.8, 7.73, 13.9], [0.0, 5.8, 14.76], [0.0, 3.87, 16.32], [1.93, 5.8, 16.32], [-5.8, 7.73, 17.87], [0.0, 5.8, 18.73], [-5.8, 7.73, 20.75], [0.03, 5.79, 21.58], [-0.03, 3.88, 23.06], [1.93, 5.8, 23.2], [1.88, 3.87, 24.93], [-0.22, 5.72, 25.52], [1.94, 7.73, 7.12], [-3.86, 1.93, 8.05], [0.01, 7.73, 9.55], [-1.93, 1.93, 9.55], [1.93, 7.73, 11.07], [-3.87, 1.93, 11.88], [1.93, 7.73, 13.9], [-3.87, 1.93, 14.76], [0.0, 7.73, 16.32], [-1.93, 1.93, 16.32], [1.93, 7.73, 17.87], [-3.87, 1.93, 18.73], [1.93, 7.73, 20.75], [0.01, 9.65, 21.53], [-0.02, 7.7, 23.11], [-1.94, 1.93, 23.04], [1.96, 7.72, 24.76], [-3.84, 1.99, 25.45], [0.98, 3.47, 46.46], [0.48, 1.58, 46.62], [-3.84, 4.01, 46.64], [-3.97, 9.1, 46.42], [-5.65, 4.47, 46.23], [-2.57, 10.5, 46.3], [-2.84, 5.85, 46.43], [-4.77, 6.54, 46.26], [-5.54, 4.78, 44.37], [0.12, 1.86, 44.47], [-3.81, 8.54, 44.44], [-4.73, 6.9, 44.38], [-2.62, 10.15, 44.33], [1.22, 3.63, 44.27], [-2.89, 5.81, 44.29], [-3.67, 3.83, 44.26], [-5.64, 4.76, 42.38], [-4.53, 6.58, 42.4], [-2.88, 10.58, 42.4], [0.83, 3.64, 42.33], [-2.55, 5.77, 42.33], [0.12, 1.71, 42.26], [-3.65, 8.64, 42.23], [-3.62, 3.9, 42.26], [-2.84, 5.57, 40.39], [-4.74, 6.65, 40.4], [1.19, 3.88, 40.38], [-3.91, 3.71, 40.32], [0.45, 1.94, 40.31], [-5.54, 4.66, 40.25], [-3.85, 8.69, 40.24], [-2.75, 10.52, 40.22], [-2.74, 5.69, 38.39], [-3.56, 3.69, 38.37], [0.06, 1.93, 38.35], [-5.73, 5.03, 38.3], [-3.65, 8.41, 38.29], [-4.58, 6.76, 38.24], [1.14, 3.69, 38.21], [-2.81, 10.4, 38.22], [-3.65, 8.75, 36.34], [-3.72, 3.85, 36.35], [-5.74, 4.65, 36.33], [-2.81, 10.74, 36.27], [-4.58, 6.38, 36.27], [-2.64, 5.62, 36.21], [0.97, 3.85, 36.2], [0.16, 1.85, 36.18], [-3.71, 8.62, 34.34], [-2.61, 10.45, 34.32], [-4.78, 6.75, 34.31], [-3.03, 5.6, 34.25], [1.32, 3.83, 34.24], [-3.78, 3.66, 34.19], [-5.57, 4.76, 34.16], [0.25, 1.98, 34.18], [1.03, 3.64, 32.31], [-2.8, 10.52, 32.31], [-2.71, 5.82, 32.27], [-0.04, 1.78, 32.24], [-3.49, 3.8, 32.15], [-3.59, 8.55, 32.15], [-5.83, 4.86, 32.08], [-4.69, 6.61, 32.12], [1.19, 3.8, 30.41], [0.22, 1.85, 30.26], [-3.98, 3.89, 30.24], [-3.89, 8.86, 30.16], [-5.73, 4.59, 30.07], [-2.82, 10.7, 30.04], [-2.68, 5.45, 30.22], [-4.92, 6.64, 29.98], [-5.68, 4.96, 28.16], [0.31, 2.18, 27.74], [-3.53, 8.35, 28.33], [-4.41, 6.74, 28.11], [-2.61, 9.99, 28.05], [1.83, 3.77, 27.1], [-2.84, 5.69, 28.29], [-3.58, 3.82, 28.25], [-0.95, 9.26, 46.46], [-1.45, 7.37, 46.62], [1.96, 5.94, 46.64], [-2.04, 3.3, 46.42], [0.15, 6.4, 46.23], [-0.64, 4.7, 46.3], [2.96, 7.78, 46.43], [1.03, 8.47, 46.26], [0.26, 6.71, 44.37], [-1.81, 7.66, 44.47], [-1.88, 2.74, 44.44], [1.07, 8.83, 44.38], [-0.69, 4.35, 44.33], [-0.72, 9.43, 44.27], [2.91, 7.74, 44.29], [2.13, 5.76, 44.26], [0.16, 6.69, 42.38], [1.27, 8.51, 42.4], [-0.94, 4.78, 42.4], [-1.1, 9.44, 42.33], [3.25, 7.71, 42.33], [-1.82, 7.51, 42.26], [-1.71, 2.84, 42.23], [2.18, 5.84, 42.26], [2.96, 7.5, 40.39], [1.06, 8.58, 40.4], [-0.74, 9.68, 40.38], [1.89, 5.64, 40.32], [-1.48, 7.74, 40.31], [0.26, 6.59, 40.25], [-1.91, 2.89, 40.24], [-0.82, 4.72, 40.22], [3.06, 7.62, 38.39], [2.23, 5.63, 38.37], [-1.88, 7.73, 38.35], [0.07, 6.96, 38.3], [-1.71, 2.61, 38.29], [1.22, 8.7, 38.24], [-0.8, 9.49, 38.21], [-0.88, 4.6, 38.22], [-1.71, 2.95, 36.34], [2.08, 5.78, 36.35], [0.06, 6.58, 36.33], [-0.87, 4.94, 36.27], [1.22, 8.31, 36.27], [3.16, 7.56, 36.21], [-0.96, 9.65, 36.2], [-1.78, 7.65, 36.18], [-1.77, 2.82, 34.34], [-0.68, 4.65, 34.32], [1.02, 8.68, 34.31], [2.77, 7.53, 34.25], [-0.62, 9.63, 34.24], [2.02, 5.6, 34.19], [0.23, 6.7, 34.16], [-1.69, 7.78, 34.18], [-0.9, 9.46, 32.3], [-0.92, 4.66, 32.33], [3.1, 7.76, 32.3], [-1.98, 7.57, 32.24], [2.41, 5.79, 32.26], [-1.67, 2.74, 32.14], [0.04, 6.78, 32.18], [1.12, 8.61, 32.15], [-0.93, 9.64, 30.28], [-1.56, 7.58, 30.35], [2.0, 5.72, 30.31], [-1.49, 2.95, 30.05], [0.25, 6.43, 30.24], [-0.68, 4.79, 30.15], [3.02, 7.47, 30.32], [1.27, 8.36, 29.98], [0.03, 6.76, 28.35], [-1.75, 7.64, 28.49], [-1.89, 2.64, 28.15], [0.95, 8.79, 28.12], [-1.09, 5.15, 27.97], [-0.78, 9.46, 28.31], [1.97, 7.7, 26.89], [1.61, 5.83, 27.44]], "relaxed_positions_A": [[-1.93, 3.87, 7.12], [-3.86, 5.8, 8.05], [-3.86, 3.87, 9.55], [-1.93, 5.8, 9.55], [-1.94, 3.87, 11.07], [-3.87, 5.8, 11.88], [-1.93, 3.87, 13.9], [-3.87, 5.8, 14.76], [-3.87, 3.87, 16.32], [-1.93, 5.8, 16.32], [-1.93, 3.87, 17.87], [-3.87, 5.8, 18.73], [-1.93, 3.87, 20.75], [-3.88, 5.82, 21.59], [-3.87, 3.89, 23.15], [-1.97, 5.79, 23.14], [-1.93, 3.83, 24.59], [-3.86, 5.81, 25.65], [-1.93, 7.73, 7.12], [-3.86, 9.66, 8.05], [-3.86, 7.73, 9.55], [-1.93, 9.67, 9.55], [-1.94, 7.73, 11.07], [-3.87, 9.67, 11.88], [-1.93, 7.73, 13.9], [-3.87, 9.67, 14.76], [-3.87, 7.73, 16.32], [-1.93, 9.67, 16.32], [-1.93, 7.73, 17.87], [-3.87, 9.67, 18.73], [-1.93, 7.73, 20.75], [-3.89, 9.66, 21.63], [-3.86, 7.74, 23.18], [-1.91, 9.68, 23.13], [-1.94, 7.74, 24.6], [-3.69, 9.7, 25.67], [-5.79, 3.87, 7.12], [0.01, 1.93, 8.05], [-7.72, 3.87, 9.55], [-5.8, 5.8, 9.55], [-5.8, 3.87, 11.07], [0.0, 1.93, 11.88], [-5.8, 3.87, 13.9], [0.0, 1.93, 14.76], [0.0, 0.0, 16.32], [-5.8, 5.8, 16.32], [-5.8, 3.87, 17.87], [0.0, 1.93, 18.73], [-5.8, 3.87, 20.75], [0.01, 1.93, 21.62], [-3.85, 11.58, 23.14], [-5.78, 5.81, 23.15], [-5.81, 3.89, 24.62], [-0.01, 1.92, 25.51], [-5.79, 7.73, 7.12], [0.01, 5.8, 8.05], [0.01, 3.87, 9.55], [1.94, 5.8, 9.55], [1.93, 3.87, 11.07], [0.0, 5.8, 11.88], [-5.8, 7.73, 13.9], [0.0, 5.8, 14.76], [0.0, 3.87, 16.32], [1.93, 5.8, 16.32], [-5.8, 7.73, 17.87], [0.0, 5.8, 18.73], [-5.8, 7.73, 20.75], [0.02, 5.79, 21.62], [-0.01, 3.87, 23.14], [1.93, 5.78, 23.25], [1.91, 3.86, 24.95], [-0.18, 5.73, 25.65], [1.94, 7.73, 7.12], [-3.86, 1.93, 8.05], [0.01, 7.73, 9.55], [-1.93, 1.93, 9.55], [1.93, 7.73, 11.07], [-3.87, 1.93, 11.88], [1.93, 7.73, 13.9], [-3.87, 1.93, 14.76], [0.0, 7.73, 16.32], [-1.93, 1.93, 16.32], [1.93, 7.73, 17.87], [-3.87, 1.93, 18.73], [1.93, 7.73, 20.75], [0.01, 9.65, 21.58], [-0.01, 7.71, 23.17], [-1.94, 1.92, 23.12], [1.95, 7.71, 24.84], [-3.86, 1.97, 25.59], [0.98, 3.47, 46.62], [0.48, 1.58, 46.78], [-3.84, 4.01, 46.8], [-3.97, 9.1, 46.58], [-5.65, 4.48, 46.39], [-2.57, 10.5, 46.46], [-2.84, 5.85, 46.59], [-4.77, 6.54, 46.42], [-5.54, 4.78, 44.53], [0.12, 1.87, 44.63], [-3.82, 8.54, 44.6], [-4.73, 6.9, 44.54], [-2.63, 10.16, 44.49], [1.21, 3.64, 44.43], [-2.89, 5.82, 44.45], [-3.67, 3.84, 44.41], [-5.64, 4.76, 42.54], [-4.53, 6.58, 42.56], [-2.88, 10.58, 42.56], [0.83, 3.64, 42.49], [-2.56, 5.78, 42.49], [0.12, 1.72, 42.42], [-3.65, 8.64, 42.39], [-3.62, 3.91, 42.42], [-2.84, 5.57, 40.55], [-4.74, 6.65, 40.56], [1.19, 3.88, 40.54], [-3.91, 3.71, 40.48], [0.45, 1.95, 40.47], [-5.54, 4.66, 40.41], [-3.85, 8.7, 40.4], [-2.75, 10.52, 40.38], [-2.75, 5.7, 38.55], [-3.57, 3.7, 38.53], [0.05, 1.93, 38.51], [-5.74, 5.03, 38.46], [-3.65, 8.41, 38.45], [-4.58, 6.77, 38.4], [1.14, 3.7, 38.37], [-2.81, 10.4, 38.38], [-3.65, 8.75, 36.5], [-3.73, 3.85, 36.51], [-5.74, 4.65, 36.49], [-2.81, 10.74, 36.43], [-4.58, 6.38, 36.43], [-2.65, 5.63, 36.37], [0.97, 3.86, 36.36], [0.16, 1.86, 36.34], [-3.71, 8.63, 34.5], [-2.62, 10.46, 34.48], [-4.79, 6.75, 34.47], [-3.03, 5.6, 34.41], [1.31, 3.84, 34.4], [-3.78, 3.67, 34.34], [-5.57, 4.77, 34.32], [0.24, 1.99, 34.34], [1.03, 3.64, 32.47], [-2.8, 10.54, 32.47], [-2.72, 5.83, 32.42], [-0.05, 1.78, 32.4], [-3.48, 3.81, 32.31], [-3.59, 8.56, 32.31], [-5.84, 4.86, 32.24], [-4.7, 6.63, 32.27], [1.18, 3.82, 30.57], [0.21, 1.84, 30.42], [-3.98, 3.89, 30.4], [-3.89, 8.9, 30.32], [-5.73, 4.59, 30.23], [-2.83, 10.71, 30.2], [-2.68, 5.47, 30.37], [-4.93, 6.64, 30.15], [-5.66, 4.96, 28.32], [0.39, 2.22, 27.84], [-3.53, 8.36, 28.5], [-4.42, 6.76, 28.28], [-2.62, 10.0, 28.21], [1.85, 3.74, 27.25], [-2.85, 5.71, 28.44], [-3.61, 3.84, 28.4], [-0.96, 9.27, 46.62], [-1.45, 7.38, 46.78], [1.96, 5.94, 46.8], [-2.04, 3.3, 46.58], [0.15, 6.41, 46.39], [-0.64, 4.7, 46.46], [2.96, 7.79, 46.59], [1.03, 8.48, 46.42], [0.26, 6.71, 44.53], [-1.81, 7.67, 44.63], [-1.88, 2.74, 44.6], [1.07, 8.84, 44.54], [-0.69, 4.36, 44.49], [-0.72, 9.44, 44.43], [2.91, 7.75, 44.45], [2.13, 5.77, 44.41], [0.16, 6.69, 42.54], [1.27, 8.51, 42.56], [-0.95, 4.78, 42.56], [-1.1, 9.44, 42.49], [3.24, 7.71, 42.49], [-1.82, 7.52, 42.42], [-1.72, 2.84, 42.39], [2.18, 5.84, 42.42], [2.96, 7.5, 40.55], [1.05, 8.58, 40.56], [-0.74, 9.68, 40.54], [1.89, 5.64, 40.48], [-1.48, 7.74, 40.47], [0.26, 6.6, 40.41], [-1.91, 2.9, 40.4], [-0.82, 4.72, 40.38], [3.05, 7.63, 38.55], [2.23, 5.63, 38.53], [-1.88, 7.73, 38.51], [0.06, 6.97, 38.46], [-1.72, 2.61, 38.45], [1.22, 8.7, 38.4], [-0.8, 9.5, 38.37], [-0.88, 4.6, 38.38], [-1.72, 2.95, 36.5], [2.07, 5.78, 36.51], [0.06, 6.59, 36.49], [-0.88, 4.94, 36.43], [1.22, 8.31, 36.43], [3.15, 7.56, 36.37], [-0.97, 9.66, 36.36], [-1.78, 7.66, 36.34], [-1.78, 2.83, 34.5], [-0.68, 4.66, 34.48], [1.01, 8.69, 34.47], [2.77, 7.53, 34.41], [-0.62, 9.64, 34.4], [2.02, 5.6, 34.34], [0.23, 6.7, 34.32], [-1.69, 7.78, 34.34], [-0.9, 9.47, 32.46], [-0.91, 4.68, 32.48], [3.09, 7.76, 32.46], [-1.98, 7.58, 32.39], [2.41, 5.8, 32.42], [-1.68, 2.75, 32.3], [0.03, 6.78, 32.33], [1.11, 8.62, 32.29], [-0.93, 9.63, 30.42], [-1.55, 7.59, 30.51], [2.0, 5.73, 30.46], [-1.48, 2.94, 30.2], [0.25, 6.44, 30.39], [-0.67, 4.79, 30.31], [3.02, 7.51, 30.46], [1.26, 8.38, 30.14], [0.01, 6.77, 28.5], [-1.76, 7.66, 28.64], [-1.93, 2.67, 28.31], [0.95, 8.81, 28.27], [-1.1, 5.12, 28.17], [-0.79, 9.46, 28.45], [1.96, 7.72, 27.07], [1.63, 5.83, 27.59]], "largest_force_eV_per_A": 0.027}, "notes_on_the_results": {"warnings": ["The joined cell has rearranged, moving an atom of O in Li₃TaO₄ by 1.5 Å, and another search could end elsewhere.", "The crystals have begun to react or mix, and the values include that. These atoms have lost at least half of their shortest bonds to their own crystal, and are bonded to the other: 1 O of Li₃TaO₄ (from Li to Sm)."]}, "run_times": ["structure search with the learned potential PET-MAD and D3 (250 atoms): 548 s on 16 vCPUs (Intel Xeon).", "r²SCAN+rVV10 potentials and edges of a bulk crystal in our DFT code, 2 runs (6 to 32 atoms): 4 to 25 s each on 16 vCPUs (AMD EPYC).", "HSE06 band edges of a bulk crystal in our DFT code (6 atoms): 72 s on 16 vCPUs (Intel Xeon).", "HSE06 band edges of a bulk crystal in our DFT code (32 atoms): 13 s on 60 vCPUs (AMD EPYC).", "r²SCAN+rVV10 relaxation of a slab in our DFT code, 5 runs (90 to 250 atoms): 57 to 1,142 s each on 16 vCPUs (Intel Xeon).", "r²SCAN+rVV10 single point of a slab in our DFT code, 2 runs (250 atoms): 224 to 252 s each on 60 vCPUs (Intel Xeon).", "r²SCAN+rVV10 single point of a slab in our DFT code, 3 runs (90 to 160 atoms): 58 to 151 s each on 16 vCPUs (Intel Xeon)."]}